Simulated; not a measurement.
{"reaction": "ScCl3 + CH3 → ScCl2 + CH3Cl", "what": "Abstraction in the gas: CH3 takes Cl from Sc.", "about": "One reaction of two uncharged molecules in the gas. The first is a precursor for atomic layer or chemical vapour deposition, a fragment of one or the product of its earlier exchanges, and the other a co-reactant, etchant, by-product or radical that it may meet. Such reactions run where doses overlap, and are only analogues of those on a surface. The reaction was listed by rule, so the same pair may react faster in another way, and its molecules may never have been made. Each is taken as a monomer, though some, such as BH3 and many of Al's, dimerise. Formulas show which atoms are joined, and no multiple bonds.", "method": {"program": "PySCF 2.15.1, in Gaussian basis sets with density fitting. Elements beyond Kr have scalar-relativistic core potentials, and lighter ones no relativity.", "search": "The learned potential OrbMol-v2 searched each molecule's shapes, conformers and spins. It sought the path from random guesses with the bonds half made, and by drawing the free molecules together, and followed each saddle down on both sides. Isomers of one complex are taken to interconvert freely.", "structures": "The lowest few forms of each molecule and the lowest path's saddles were relaxed in ωB97X-D3(BJ), in def2-TZVP with def2-SVP on C and H. So were that path's intermediates, and the reactants' complex and the deepest one where the potential binds them by over 34 kJ/mol, in one whole spin. That functional also gave the harmonic vibrations (by finite differences), the dipoles, the Mayer bond orders and the Hirshfeld charges, whose free atoms are spherical, spin-restricted Hartree–Fock ones.", "energies": "Single points on those structures in def2-TZVPD, with no counterpoise correction. ωB97M-V is the main method, and each molecule has the spin that is lowest in it. Open shells are unrestricted, and so is a singlet saddle, pair's complex or molecule with a partly filled d shell, where ωB97X-D3(BJ) finds that lower. Those states were tested for stability only in that functional, from which the others start. The d⁰ molecules of Cr, Ru and Os were tested too, unless a doubt says otherwise, but are taken as open shells only where all four functionals prefer that by 8 kJ/mol or more, since exact exchange favours it. Other singlet molecules are restricted and untested. r²SCAN has no exact exchange, and usually puts barriers too low. Spin–orbit coupling is left out, but for the levels of free O, OH and halogen atoms, which are from separate first-order PBE0 runs in our DFT code.", "CCSD(T)": "On restricted Hartree–Fock orbitals with a frozen core, in def2-TZVPP, plus MP2's change on going to def2-QZVPP. It isn't extrapolated to a complete basis. Transition metals' outer s and p shells, and the d shells of Ga to Br and In to I, are correlated in these valence bases with no counterpoise correction, which overbinds their saddles and complexes (by up to 26 kJ/mol, or 39%, in a few tests in MP2).", "thermal_terms": "Ideal gases at 1 bar, of rigid rotors with unscaled harmonic vibrations, each in one conformer. The entropy of modes under about 100 cm⁻¹ is damped by Grimme's formula. All the methods share these terms.", "rates": "Transition-state theory from the free reactants over each saddle, with Eckart's tunnelling. That is in series with their meeting, as hard spheres 5 Å across, and with the products' parting, by detailed balance with such a meeting (or for a single product, with its falling apart at kT/h). They're forward rates, in the limit of high pressure, with any complex in a steady state. An error of 10 kJ/mol changes one eightfold at 300 °C. The shared entropies' error can be tenfold too, and isn't in the spread."}, "known_errors": ["Against measurements on small molecules, ωB97M-V missed three of our five marks. Its reaction enthalpies are off by 7 kJ/mol on average (8%) in 27 cases with no transition metal, which passed, and by 20 (24%) in 14 with one, which missed. Its 16 rates of abstraction are off threefold on average, which passed. Its 12 other rates are off twentyfold, and their changes between like cases by 106%, which missed. The worst are its only two of transition metals: Ti(NMe2)4 with NH3 is ten million times too slow, for no known reason, and Fe(CO)4 with H2, which changes spin, 20,000 times too fast. Its 20 activation energies are off by 7 kJ/mol (42%), which missed. In that order CCSD(T), which lacks that Ti case, is off by 6%, 16%, elevenfold, eightfold and 21%. Four more cases have no calculated rate. Nearly all the rates are of silanes and germanes, and none is of Mo, W, Ru, Rh or Ir, nor of an exchange between centres, a silylation, an addition to an oxo or a transfer of O.", "In 47 random cases with a rate, most of them small, a separate search from other random starts gave one over ten times higher in 1 (2%), by 300,000 times, and over ten times lower in 2.", "DFT refines only the potential's lowest saddle for a stage, unless that fails. "], "molecules": {"ScCl3": {"spin": "singlet", "reacting_bonds": ["Sc–Cl 2.27 Å, order 1.09"], "charges_e": ["Sc +0.70"], "dipole_D": 0.01, "symmetry_number": 6}, "CH3": {"spin": "doublet", "dipole_D": 0.0, "symmetry_number": 6}, "ScCl2": {"spin": "doublet", "charges_e": ["Sc +0.66"], "dipole_D": 0.02, "symmetry_number": 2}, "CH3Cl": {"spin": "singlet", "reacting_bonds": ["C–Cl 1.77 Å, order 0.97"], "charges_e": ["C -0.08"], "dipole_D": 1.95, "symmetry_number": 3}}, "reaction_enthalpy_at_298_K_kJ_mol": {"ωB97M-V": 131.6, "PW6B95-D3(BJ)": 141.5, "PBE0-D3(BJ)": 147.3, "r²SCAN-D4": 175.0, "CCSD(T)": 170.2, "range": "43.4 kJ/mol, 28% of their mean size", "signs": "agree"}, "of_which_zero_point_kJ_mol": 17.4, "reaction_entropy_at_298_K_J_mol_K": -3.3, "ωB97M-V_reaction_free_energy_at_1_bar_kJ_mol": {"100 °C": 133.0, "200 °C": 133.9, "300 °C": 135.0, "400 °C": 136.3}, "paths": [{"whole_spin": "doublet", "tries": 240, "path": "The lowest found. A lower one may exist.", "stages": [{"saddle_between": "the reactants' complex and the products' complex, by descents in DFT", "imaginary_mode_cm-1": "618i", "enthalpy_over_the_free_reactants_at_298_K_kJ_mol": {"ωB97M-V": 94.4, "PW6B95-D3(BJ)": 75.9, "PBE0-D3(BJ)": 74.0, "r²SCAN-D4": 73.5, "CCSD(T)": 109.0, "range": "35.5 kJ/mol, 42% of their mean size", "signs": "agree"}, "of_which_zero_point_kJ_mol": 12.5, "entropy_at_298_K_J_mol_K": -119.3, "parting": ["Sc–Cl 2.33 Å, order 0.88"], "forming": ["C–Cl 2.11 Å, order 0.49"], "other_bonds_between_the_two": ["Sc–C 3.85 Å, order 0.20"], "charge_on_the_first_reactants_atoms_e": -0.09, "spin_on_them": 0.57, "structure_Å": "Sc 0.00 0.00 0.00; Cl -1.29 0.46 1.85; Cl 1.89 -1.31 -0.11; Cl -0.63 1.05 -1.98; C 0.13 2.96 -2.46; H 1.21 2.81 -2.47; H -0.31 3.15 -3.45; H -0.25 3.59 -1.66"}], "lowest_complexes_found": [{"what": "the reactants' complex", "enthalpy_over_the_free_reactants_at_298_K_kJ_mol": {"ωB97M-V": -52.0, "PW6B95-D3(BJ)": -53.3, "PBE0-D3(BJ)": -53.9, "r²SCAN-D4": -54.2, "range": "2.2 kJ/mol, 4% of their mean size", "signs": "agree"}, "entropy_at_298_K_J_mol_K": -114.7, "parting": ["Sc–Cl 2.28 Å, order 1.06"], "forming": ["C–Cl 3.58 Å, order 0.00"], "other_bonds_between_the_two": ["Sc–C 2.53 Å, order 0.41"], "charge_on_the_first_reactants_atoms_e": -0.24, "spin_on_them": 0.16}]}], "rates": {"°C": [100, 200, 300, 400], "log10_rate_constant_cm3_per_molecule_and_s": {"ωB97M-V": [-28.0, -24.2, -21.8, -20.2], "PW6B95-D3(BJ)": [-29.4, -25.3, -22.5, -20.7], "PBE0-D3(BJ)": [-30.2, -25.9, -23.1, -21.1], "r²SCAN-D4": [-34.1, -28.9, -25.6, -23.2], "CCSD(T)": [-33.4, -28.4, -25.2, -22.9], "range": [6.1, 4.7, 3.8, 3.0]}, "ωB97M-V_log10_chance_per_collision": [-18.8, -15.0, -12.7, -11.1], "ωB97M-V_limited_at_300_°C_by": "the products' parting, so this is only a ceiling, and the need to line up can make the real rate far lower", "ωB97M-V_tunnelling_factor_at_the_highest_saddle": [1.0, 1.0, 1.0, 1.0]}, "run_times": ["search over shapes, conformers and spins, with the learned potential OrbMol-v2, 4 runs (3 to 5 atoms): 12 to 14 s each on 4 vCPUs (AMD EPYC).", "ωB97X-D3(BJ) relaxations and vibrations, and single points in four functionals, in PySCF (4 atoms): 77 s on 8 vCPUs (AMD EPYC).", "ωB97X-D3(BJ) relaxations and vibrations, and single points in four functionals, in PySCF, 2 runs (4 to 5 atoms): 17 to 38 s each on 4 vCPUs (AMD EPYC).", "ωB97X-D3(BJ) relaxations and vibrations, and single points in four functionals, in PySCF (3 atoms): 161 s on 16 vCPUs (AMD EPYC).", "search for a reaction's path, with the learned potential OrbMol-v2, 2 runs (8 atoms): 175 to 278 s each on 16 vCPUs (AMD EPYC).", "ωB97X-D3(BJ) saddle search and vibrations, and single points in four functionals, in PySCF (8 atoms): 1,914 s on 8 vCPUs (AMD EPYC).", "ωB97X-D3(BJ) relaxation of a complex, its vibrations, and single points in four functionals, in PySCF (8 atoms): 376 s on 8 vCPUs (AMD EPYC).", "CCSD(T) in a triple-zeta basis, and MP2 in that and a quadruple-zeta one, in PySCF (8 atoms): 2,835 s on 16 vCPUs (AMD EPYC).", "CCSD(T) in a triple-zeta basis, and MP2 in that and a quadruple-zeta one, in PySCF (4 atoms): 182 s on 8 vCPUs (AMD EPYC).", "CCSD(T) in a triple-zeta basis, and MP2 in that and a quadruple-zeta one, in PySCF, 3 runs (3 to 5 atoms): 11 to 361 s each on 4 vCPUs (AMD EPYC)."]}